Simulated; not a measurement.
{"series": "Pairs of an interstitial H with a defect on a site of Si in silicon, at the charge 0", "what_changes": "the partner", "about": "These values are gathered from the members' own records, and the series may have further members that aren't given here. A pair of members is compared in the methods that have both. The methods disagree on it if two put it in opposite orders, each by more than any stated margin, and it's otherwise too close to tell if one is within that margin. Signs are counted likewise. A percentage is null where the mean size is within the margin. Agreement between methods doesn't show that they're right.", "quantities": [{"quantity": "the relaxation volume, in Å³", "methods_and_checks": ["Plane-wave PAW DFT, from supercells' stresses, with each method on its own lattice. Against measurements, and as a share of their mean size, HSE06 missed the volumes of 12 dopants in Si, Ge, GaAs and diamond by 20% on average, the pressure shifts of 16 levels in Si, Ge, GaAs and InP by 19%, and the traceless dipoles of 6 defects in Si and diamond by 26%, with every clear sign right. Most of those levels' shifts are largely the band's own. No other host was checked, and so no oxide or nitride."], "members": [{"member": "Ag on a site of Si", "HSE06": 14.2, "DD-r²SCAN": 13.8, "r²SCAN": 13.7}, {"member": "Al on a site of Si", "HSE06": 12.2, "DD-r²SCAN": 12.1, "r²SCAN": 12.2}, {"member": "Au on a site of Si", "HSE06": 6.6, "DD-r²SCAN": 6.3, "r²SCAN": 6.3}, {"member": "B on a site of Si", "HSE06": -7.0, "DD-r²SCAN": -6.9, "r²SCAN": -6.9}, {"member": "Bi on a site of Si", "HSE06": 16.5, "DD-r²SCAN": 16.9, "r²SCAN": 17.2}, {"member": "C on a site of Si", "HSE06": -10.3, "DD-r²SCAN": -10.3, "r²SCAN": -10.4}, {"member": "Ga on a site of Si", "HSE06": 11.7, "DD-r²SCAN": 11.3, "r²SCAN": 11.4}, {"member": "In on a site of Si", "HSE06": 18.7, "DD-r²SCAN": 18.7, "r²SCAN": 18.8}, {"member": "N on a site of Si", "HSE06": -13.9, "DD-r²SCAN": -13.7, "r²SCAN": -13.6}, {"member": "Pd on a site of Si", "HSE06": 1.0, "DD-r²SCAN": 1.1, "r²SCAN": 1.2}, {"member": "Pt on a site of Si", "HSE06": 1.1, "DD-r²SCAN": 1.3, "r²SCAN": 1.4}, {"member": "S on a site of Si", "HSE06": 4.0, "DD-r²SCAN": 4.4, "r²SCAN": 4.3}, {"member": "Sb on a site of Si", "HSE06": 13.1, "DD-r²SCAN": 13.5, "r²SCAN": 13.6}, {"member": "Se on a site of Si", "HSE06": 8.1, "DD-r²SCAN": 8.6, "r²SCAN": 8.5}, {"member": "Zn on a site of Si", "HSE06": 10.6, "DD-r²SCAN": 10.0, "r²SCAN": 9.9}, {"member": "a vacancy of Si", "HSE06": -9.6, "DD-r²SCAN": -8.4, "r²SCAN": -8.1}], "agreement": {"margin": 0.7, "all methods": {"on_each_member's_sign": {"agree": 16, "disagree": 0}, "on_each_pair's_order": {"agree": 116, "disagree": 0, "too_close_to_tell": 4}}, "DD-r²SCAN against HSE06": {"on_each_member's_sign": {"agree": 16, "disagree": 0}, "on_each_pair's_order": {"agree": 116, "disagree": 0, "too_close_to_tell": 4}, "mean_difference": 0.106, "mean_absolute_difference_as_percent_of_the_mean_size": 3.3, "mean_absolute_difference_in_changes_between_members_as_percent_of_their_mean_size": 4.1}, "r²SCAN against HSE06": {"on_each_member's_sign": {"agree": 16, "disagree": 0}, "on_each_pair's_order": {"agree": 116, "disagree": 0, "too_close_to_tell": 4}, "mean_difference": 0.156, "mean_absolute_difference_as_percent_of_the_mean_size": 4.0, "mean_absolute_difference_in_changes_between_members_as_percent_of_their_mean_size": 4.8}}}]}